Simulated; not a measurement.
{"material": "amorphous Al₄₅Si₄₂La₁₃ oxynitride with 33% N", "family": "silicate, aluminate and oxynitride glasses", "design": {"Al": 45, "Mg": 0, "Sr": 0, "La": 13, "Y": 0, "Sc": 0, "Ta": 0, "Ti": 0, "nitrogen": 33}, "nominal_atomic_percent": {"Al": 18.23, "Si": 17.02, "La": 5.27, "O": 39.85, "N": 19.63}, "method": "One small cell of this glass, which a learned potential quenched from the melt. r²SCAN in the DFT code relaxed the atoms without spin, in a cell whose volume the potential had set, and HSE06 was run on the result. A gap lies between a cell's highest filled and lowest empty levels at Γ, so tail and defect states count. The formation energy is from the elements' crystals and O₂ and N₂ molecules, with no correction. The quench is many orders of magnitude faster than any real melt's, and the glass has no hydrogen or pores, so a deposited film may be denser or lighter. This composition may crystallise, unmix or lose nitrogen when it is really melted.", "check_against_measurements": "None of these values has been checked against measurements.", "atoms_in_the_cell": {"Al": 14, "La": 4, "N": 16, "O": 31, "Si": 14}, "shows_crystalline_order": false, "formation_energy_ev_per_atom": -2.444, "r2scan_gap_ev": 3.728, "hse06_gap_ev": 4.748, "relaxation": {"converged": true, "steps": 8, "energy_change_ev": -0.08, "largest_force_left_ev_per_angstrom": 0.026}, "structure_from_the_learned_potential": {"cubic_cell_side_angstrom": 9.978, "positions_angstrom": {"Al": [[9.921, 7.066, 4.985], [1.227, 3.151, 5.925], [0.282, 8.706, 9.451], [5.092, 1.902, 4.6], [9.39, 2.497, 8.455], [9.304, 0.298, 5.688], [4.238, 2.926, 7.255], [3.327, 1.31, 2.228], [5.043, 0.175, 9.936], [6.043, 4.057, 2.532], [1.63, 7.473, 2.062], [3.643, 4.532, 4.437], [0.797, 4.886, 3.255], [8.033, 9.173, 1.337]], "La": [[7.622, 7.845, 7.879], [7.957, 3.94, 5.705], [0.888, 5.345, 9.132], [4.724, 6.826, 1.198]], "N": [[3.882, 6.277, 5.218], [5.0, 3.845, 8.726], [9.692, 3.18, 0.153], [1.23, 1.028, 6.077], [1.564, 1.471, 1.66], [7.665, 3.148, 2.507], [8.831, 0.56, 2.252], [5.689, 2.13, 6.315], [0.804, 1.383, 8.84], [6.283, 0.961, 3.506], [4.389, 1.712, 0.733], [2.911, 4.056, 6.24], [5.636, 8.083, 3.77], [1.779, 9.034, 8.354], [2.256, 6.972, 0.359], [3.341, 1.568, 4.12]], "O": [[3.153, 7.441, 2.942], [0.072, 3.593, 7.225], [8.101, 6.481, 4.763], [7.789, 2.363, 7.863], [9.53, 8.575, 5.659], [7.964, 7.813, 2.433], [7.285, 5.163, 7.547], [7.795, 0.119, 6.7], [3.294, 1.489, 7.739], [8.549, 9.176, 9.654], [6.066, 0.338, 8.524], [1.181, 9.822, 3.688], [2.492, 4.558, 3.148], [5.175, 3.656, 4.047], [9.649, 4.968, 1.881], [4.218, 8.601, 9.462], [6.227, 9.362, 1.235], [6.051, 6.46, 9.302], [2.478, 3.437, 9.959], [2.98, 6.546, 7.871], [1.116, 6.222, 6.083], [3.218, 8.988, 5.135], [4.752, 4.316, 1.338], [9.634, 7.143, 8.777], [4.052, 9.665, 2.318], [8.63, 1.641, 4.695], [7.398, 4.458, 0.223], [0.684, 6.721, 3.408], [0.247, 3.917, 4.63], [0.655, 8.858, 1.344], [6.379, 5.753, 2.839]], "Si": [[4.194, 3.277, 0.171], [2.834, 7.859, 8.959], [5.593, 9.57, 2.82], [2.324, 0.384, 4.777], [0.513, 0.309, 2.265], [7.878, 1.576, 3.207], [3.961, 7.723, 4.345], [2.7, 5.875, 6.373], [6.402, 4.891, 8.91], [7.097, 7.043, 3.543], [1.889, 0.675, 7.753], [8.594, 3.897, 1.24], [6.728, 1.222, 7.334], [1.217, 2.307, 0.253]]}}, "structure_relaxed_by_dft": {"cubic_cell_side_angstrom": 9.978, "positions_angstrom": {"Al": [[9.936, 7.066, 5.001], [1.228, 3.146, 5.922], [0.305, 8.622, 9.478], [5.098, 1.896, 4.612], [9.383, 2.475, 8.471], [9.323, 0.292, 5.67], [4.242, 2.915, 7.267], [3.33, 1.32, 2.236], [5.036, 0.193, 9.919], [6.042, 4.055, 2.539], [1.615, 7.46, 2.06], [3.626, 4.512, 4.437], [0.797, 4.876, 3.259], [8.03, 9.167, 1.329]], "La": [[7.596, 7.864, 7.869], [7.983, 3.925, 5.733], [0.891, 5.32, 9.024], [4.733, 6.842, 1.197]], "N": [[3.86, 6.27, 5.192], [5.015, 3.841, 8.732], [9.703, 3.199, 0.147], [1.241, 1.032, 6.09], [1.567, 1.491, 1.668], [7.659, 3.143, 2.496], [8.824, 0.569, 2.232], [5.697, 2.131, 6.321], [0.836, 1.421, 8.834], [6.279, 0.95, 3.515], [4.401, 1.726, 0.748], [2.904, 4.064, 6.26], [5.621, 8.07, 3.744], [1.763, 9.036, 8.354], [2.194, 6.98, 0.33], [3.334, 1.589, 4.139]], "O": [[3.139, 7.434, 2.917], [0.034, 3.565, 7.201], [8.106, 6.473, 4.767], [7.771, 2.361, 7.901], [9.527, 8.566, 5.684], [7.964, 7.821, 2.446], [7.288, 5.161, 7.54], [7.809, 0.133, 6.693], [3.33, 1.45, 7.75], [8.583, 9.157, 9.656], [6.073, 0.325, 8.515], [1.142, 9.865, 3.712], [2.483, 4.539, 3.151], [5.175, 3.652, 4.051], [9.635, 4.966, 1.91], [4.211, 8.604, 9.464], [6.224, 9.367, 1.235], [6.063, 6.463, 9.286], [2.493, 3.457, 9.954], [3.015, 6.567, 7.869], [1.117, 6.222, 6.122], [3.19, 8.978, 5.116], [4.76, 4.344, 1.334], [9.603, 7.11, 8.739], [4.043, 9.671, 2.342], [8.643, 1.635, 4.679], [7.416, 4.476, 0.215], [0.687, 6.715, 3.424], [0.244, 3.93, 4.641], [0.667, 8.863, 1.37], [6.387, 5.747, 2.844]], "Si": [[4.203, 3.291, 0.174], [2.827, 7.874, 8.953], [5.583, 9.57, 2.812], [2.319, 0.395, 4.78], [0.51, 0.323, 2.259], [7.866, 1.574, 3.202], [3.934, 7.72, 4.317], [2.711, 5.888, 6.379], [6.416, 4.893, 8.908], [7.104, 7.029, 3.544], [1.895, 0.677, 7.762], [8.6, 3.904, 1.235], [6.738, 1.221, 7.339], [1.235, 2.327, 0.249]]}}, "run_times": ["a learned potential's quench at 7 K/ps in LAMMPS, 4 melts to a run, 4 runs (400 to 402 atoms): 3,031 to 3,490 s each on 4 vCPUs (Intel Xeon).", "a learned potential's quench of 6 small cells in LAMMPS (79 atoms): 209 s on 4 vCPUs (AMD EPYC).", "r²SCAN relaxation, 6 runs (79 to 81 atoms): 18 to 94 s each on 16 vCPUs (AMD EPYC).", "r²SCAN single point, 6 runs (79 to 81 atoms): 7 to 16 s each on 16 vCPUs (AMD EPYC, Intel Xeon).", "HSE06 single point, 6 runs (79 to 81 atoms): 17 to 24 s each on 16 vCPUs (AMD EPYC, Intel Xeon)."]}